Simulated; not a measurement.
{"property": "segregation of a dopant, solute or vacancy to a planar fault", "host": "Si", "host_structure": "diamond-cubic", "fault": "extrinsic stacking fault on (1 1 1)", "guest": "N on a site of Si, at a charge of +1", "series": ["Guests on sites of Si at the extrinsic stacking fault on (1 1 1) in diamond-cubic Si"], "definition": "A segregation energy is that of the cell with the guest at a site, less that with it at the reference, 14.5 Å from the fault's middle. A negative one means that the fault binds the guest. The cell has a uniform background of opposite charge, and no free carriers. The record is for this charge alone, which needn't be the stable one.", "method": "r²SCAN in VASP 6.6.1, with plane waves and PAW, in a fixed periodic cell of 240 sites, in which the faults lie 31 Å apart and the guest 13.3 Å from its images. The learned potential PET-MAD, which knows no charge, relaxed 24 starts, with the guest or its neighbours pushed off each site. r²SCAN relaxed every atom, from each ideal site, shaken and without symmetry. It took the PAW files Si and N, and our own optimiser moved the atoms. Any Bader charges are critic2's, on VASP's grid, and any moments are within the PAW spheres. The plane waves had a cutoff of 500 eV, with Gaussian smearing of 0.01 eV, and energies are taken to zero width. The k-mesh was 2×2×1, shifted off Γ. Each final structure was run with and without spin, unless it had closed shells and a gap of over 0.4 eV, and the lower state kept. HSE06 and PBEsol repeated the main sites as single points on r²SCAN's structures, at 500 and 500 eV. The structures were scaled by 0.999 for PBEsol, which brings the pure host to that functional's own volume. HSE06 began from r²SCAN's spin, at the one k-point (¼, ¼, ¼) and with a coarser grid for the orbitals, and its energies add r²SCAN's change from those to its own mesh and grid. There is no spin–orbit coupling, and no vibration or temperature. Neighbours are listed out to 2.87 Å, or to 1.22 times the nearest one's distance if that is more. The clean fault's and the perfect crystal's values are from smaller cells, with their own meshes and cutoffs. VASP's warning BRMIX is harmless where it comes from starting a charged cell with neutral atoms' densities.", "known_errors": "No segregation energy has been checked against a measurement. Wider or longer cells moved ten guests' energies by 0.003 eV (3%) on average, and at most by 0.019. A search with about three times the starts, and harder shakes, changed one of 32 cases drawn at random by over 0.01 eV: an interstitial H, by 0.08. None of those guests had a lone pair. Any checks and tests that are quoted were made in another program, our DFT code, on like cells. On 33 cases in semiconductors, the two programs' segregation energies differed on average by 0.005 eV (2%) in r²SCAN and 0.004 (2%) in HSE06, and at most by 0.04 of 1.5 eV.", "segregation_energy_on_the_site_nearest_the_fault's_middle_eV": {"r2SCAN": 0.042, "HSE06": 0.033, "PBEsol": 0.039}, "agreement": "The methods agree on the sign. They span 0.009, or 24% of their mean size.", "lowest_site_near_the_fault": {"height_ang": -5.13, "segregation_energy_eV": {"r2SCAN": 0.005, "HSE06": -0.001, "PBEsol": -0.001}}, "sites": [{"height_ang": -1.18, "segregation_energy_eV": {"r2SCAN": 0.042, "HSE06": 0.033, "PBEsol": 0.039}, "r2SCAN": {"without_the_guest": {"stacking": "cubic", "neighbours_ang": "4 Si at 2.355"}, "neighbours_ang": "1 Si at 2.021, 3 Si at 2.028", "move_off_the_site_ang": 0.0, "bader_charge_e": -2.1, "gap_on_a_mesh_that_misses_the_band_edges_eV": 0.43}}, {"height_ang": -1.96, "segregation_energy_eV": {"r2SCAN": 0.03, "HSE06": 0.015, "PBEsol": 0.011}, "r2SCAN": {"without_the_guest": {"stacking": "hexagonal", "neighbours_ang": "3 Si at 2.356, 1 Si at 2.374"}, "neighbours_ang": "3 Si at 2.023, 1 Si at 2.057", "move_off_the_site_ang": 0.02, "bader_charge_e": -2.1, "gap_on_a_mesh_that_misses_the_band_edges_eV": 0.5}}, {"height_ang": -4.34, "segregation_energy_eV": {"r2SCAN": 0.035}, "r2SCAN": {"without_the_guest": {"stacking": "hexagonal", "neighbours_ang": "3 Si at 2.357, 1 Si at 2.374"}, "neighbours_ang": "3 Si at 2.025, 1 Si at 2.052", "move_off_the_site_ang": 0.01, "bader_charge_e": -2.1, "gap_on_a_mesh_that_misses_the_band_edges_eV": 0.48}}, {"height_ang": -5.13, "segregation_energy_eV": {"r2SCAN": 0.005, "HSE06": -0.001, "PBEsol": -0.001}, "r2SCAN": {"without_the_guest": {"stacking": "cubic", "neighbours_ang": "4 Si at 2.356"}, "neighbours_ang": "4 Si at 2.026", "move_off_the_site_ang": 0.01, "bader_charge_e": -2.1, "gap_on_a_mesh_that_misses_the_band_edges_eV": 0.42}}, {"height_ang": -13.76, "segregation_energy_eV": {"r2SCAN": 0.001}, "r2SCAN": {"without_the_guest": {"stacking": "cubic", "neighbours_ang": "4 Si at 2.355"}, "neighbours_ang": "1 Si at 2.023, 3 Si at 2.032", "move_off_the_site_ang": 0.0, "bader_charge_e": -2.1, "gap_on_a_mesh_that_misses_the_band_edges_eV": 0.41}}, {"height_ang": 14.54, "role": "the reference", "stands_at_eV": 0.0, "r2SCAN": {"without_the_guest": {"stacking": "cubic", "neighbours_ang": "4 Si at 2.355"}, "neighbours_ang": "1 Si at 2.022, 3 Si at 2.032", "move_off_the_site_ang": 0.0, "bader_charge_e": -2.1, "gap_on_a_mesh_that_misses_the_band_edges_eV": 0.41}}], "clean_fault_r2SCAN": {"energy_mJ_per_m2": 42.3, "expansion_along_the_normal_ang": 0.036, "volume_for_each_site_ang3": 20.15}, "perfect_crystal_r2SCAN": {"space_group": "Fd-3m (227)", "unstrained_cell_to_which_the_indices_refer": {"a_ang": 5.44, "b_ang": 5.44, "c_ang": 5.44, "alpha": 90.0, "beta": 90.0, "gamma": 90.0}, "bulk_modulus_at_fixed_shape_and_sites_GPa": 98, "unstrained_gap_on_its_own_denser_mesh_eV": 0.78}, "structures_r2SCAN": {"about": "The atoms are those nearest the guest, in Å from it, with z along the fault's normal.", "cell_ang": [[11.54, -6.663, 0.0], [0.0, 13.325, 0.0], [0.0, 0.0, 31.444]], "at_a_height_of_-1.18_ang": ["N 0.000 0.000 0.000", "Si 0.001 0.002 2.021", "Si -1.654 -0.954 -0.679", "Si 1.656 -0.954 -0.679", "Si 0.001 1.912 -0.679", "Si 0.001 -2.178 3.036", "Si -1.887 1.092 3.036", "Si 1.890 1.092 3.036", "Si -1.850 -3.258 0.016", "Si 1.852 -3.258 0.016", "Si -3.747 0.028 0.016", "Si 1.898 3.234 0.016", "Si 3.748 0.028 0.016", "Si -1.896 3.234 0.016", "Si -1.860 -1.073 -3.087", "Si 1.863 -1.073 -3.087", "Si 0.001 2.152 -3.087", "Si 0.001 0.002 -4.006"], "at_the_reference": ["N 0.000 0.000 0.000", "Si 0.000 -0.001 2.022", "Si 1.659 0.957 -0.675", "Si 0.000 -1.917 -0.676", "Si -1.660 0.958 -0.676", "Si 1.854 1.068 -3.065", "Si -1.851 1.069 -3.066", "Si -1.888 -1.090 3.037", "Si 1.888 -1.090 3.038", "Si 0.002 -2.140 -3.066", "Si 0.001 2.179 3.038", "Si 1.855 3.259 0.018", "Si -3.750 -0.025 0.018", "Si -1.854 3.260 0.018", "Si 3.751 -0.025 0.018", "Si -1.896 -3.237 0.018", "Si 1.897 -3.236 0.018"]}, "run_times": ["r²SCAN relaxation of the perfect crystal, in VASP (2 atoms): 40 s on 16 vCPUs (AMD EPYC).", "r²SCAN relaxation of a fault, with single points of it and of the perfect crystal, in VASP (20 atoms): 206 s on 32 vCPUs (AMD EPYC).", "a search of a guest's sites and forms on the learned potential PET-MAD (240 atoms): 65 s on 16 vCPUs (Intel Xeon).", "r²SCAN runs of the wide cell without a guest, in VASP, 2 runs (240 atoms): 1,141 to 2,368 s each on 32 vCPUs (AMD EPYC).", "r²SCAN relaxation and single point of a guest at one site, in VASP, 6 runs (240 atoms): 4,890 to 11,518 s each on 32 vCPUs (AMD EPYC).", "HSE06 single points on r²SCAN's structures, in VASP, 4 runs (240 atoms): 2,805 to 3,666 s each on 32 vCPUs (AMD EPYC).", "PBEsol search for the perfect crystal's volume, in VASP (2 atoms): 10 s on 16 vCPUs (Intel Xeon).", "PBEsol single points on r²SCAN's structures, in VASP, 4 runs (240 atoms): 2,330 to 4,076 s each on 32 vCPUs (AMD EPYC, Intel Xeon)."]}